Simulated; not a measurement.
{"material": "R-3m MgAl₂Se₄(0001) on R-3 ZnTiO₃(0001)", "family": "junctions of semiconductors and insulators", "design": {"substrate": "ZnTiO3", "film": "MgAl2Se4", "fit": 1}, "method": "One abrupt interface between two stoichiometric slabs in vacuum, at 0 K, with the film strained to the substrate. Indices are on the axes of each space group's standard setting. Each crystal was relaxed beforehand in r²SCAN+rVV10 in VASP. The learned potential PET-MAD ranked its faces and endings, and with D3 chose the arrangement, and but for magnetic metals and some other magnets set the film's thinning and inner displacements and each slab's far face, which DFT holds as they are. r²SCAN+rVV10 in our DFT code (PAW, 480 eV, dipole correction) relaxed up to 6 Å on each side of the interface, and the same atoms of each slab alone, for up to three pairs of endings. The values are those of the pair with the highest work of separation less the cost of its two cuts, which is the potential's less what the bare slabs gain in DFT. Band edges are those of the unstrained bulk crystals in HSE06, plus any spin–orbit shift from r²SCAN in VASP, lined up by the atoms' potentials in each slab's middle, and followed to the interface along any field there.", "check_against_measurements": {"summary": "The valence offsets were compared with published measurements on 103 pairs, whatever face was measured, and the conduction offsets on 40, many of them derived from measured gaps. They were 0.91 and 0.93 eV off (root mean square). Half of the valence offsets were within 0.38 eV, but 19 missed by over 1 eV, and the worst by 3.9 eV. Sorted afterwards, those with a face that is said to be made neutral by a partly filled plane, or with a warning of a field, did no better than predicting no change, and those with a gap of over 6 eV were about 1.2 eV off. The work and the dipole are unchecked. About a fifth of the library was added after this comparison: most of its magnets, ordered alloys and semimetals, every crystal of over 24 atoms, and those with Pr, Nd or a noble gas.", "properties": {"valence offset": {"bar": "missed, with a mean error in a change of 0.92 eV, against a bar of 0.35 and 1.76 for predicting no change", "least_change_taken_as_resolved": "0.95 eV"}, "conduction offset": {"bar": "missed, with a mean error in a change of 0.70 eV, against a bar of 0.35 and 1.42 for predicting no change", "least_change_taken_as_resolved": "0.95 eV"}}}, "known_limit": "Our DFT code often warns that a k-mesh, which is shifted off Γ, lacks the crystal's symmetry. For 107 bulk crystals with that warning, the HSE06 gaps were within 0.1 eV of VASP's. Its effect on the slabs is untested.", "warnings": ["Nothing tests how far the two crystals would react in time, or whether this interface could be grown. Other faces, endings or oxygen contents can give very different values."], "substrate": {"formula": "ZnTiO3", "space_group": "R-3", "lattice_lengths_A": [5.069, 5.069, 13.822], "face": "(0001)", "cells_in_the_ending": 1, "outer_planes_before_relaxing": "Zn, O₃ at 0.8 Å, Ti at 1.6 Å, Ti at 2.2 Å", "on_the_relaxed_bare_face": "each element's outermost atom lies at a depth of 0.0 Å for Zn, 0.2 Å for O and 1.1 Å for Ti", "hse06_gap_eV": 4.76, "r2scan_rvv10_gap_without_spin_orbit_coupling_eV": 3.45, "spin_orbit_coupling_included": true, "bare_ionisation_energy_eV": 7.42, "bare_electron_affinity_eV": 2.66}, "film": {"formula": "MgAl2Se4", "space_group": "R-3m", "lattice_lengths_A": [3.874, 3.874, 38.571], "face": "(0001)", "cells_in_the_ending": 1, "outer_planes_before_relaxing": "Se, Al at 1.1 Å", "on_the_relaxed_bare_face": "each element's outermost atom lies at a depth of 0.0 Å for Se, 1.1 Å for Al and 4.8 Å for Mg", "note": "The lattice lengths are the unstrained crystal's, and the bare levels the strained film's.", "hse06_gap_eV": 1.96, "r2scan_rvv10_gap_without_spin_orbit_coupling_eV": 1.75, "spin_orbit_coupling_included": true, "bare_ionisation_energy_eV": 5.33, "bare_electron_affinity_eV": 3.37}, "fit": "7 cells of MgAl₂Se₄(0001) on 4 of ZnTiO₃(0001), with [1-540] along [1-210], in 89.0 Å² and 258 atoms; the film is strained by −1.1% and −1.1% in the plane and +1.0% along its normal", "values": {"valence_offset_eV": 1.46, "conduction_offset_eV": -1.34, "work_of_separation_J_per_m2": 0.38, "shortest_distance_across_A": 2.83, "interface_dipole_eV": -0.63, "alignment": "straddling (type I), with the lower conduction edge in MgAl₂Se₄ and the higher valence edge in MgAl₂Se₄"}, "standard_errors": {}, "definitions": {"valence_offset_eV": "The film's valence edge less the substrate's.", "conduction_offset_eV": "The film's conduction edge less the substrate's.", "work_of_separation_J_per_m2": "The energy to part the interface into two relaxed slabs, with the film still strained.", "shortest_distance_across_A": "The shortest distance between an atom of the substrate and one of the film.", "interface_dipole_eV": "How far joining raises the film's levels against the substrate's, from where a common vacuum level puts them."}, "search": ["the learned potential PET-MAD, with D3's dispersion, relaxed 32 placings, and has a work of separation of 0.40 J/m² for this one", "ZnTiO₃ ends, before relaxing and in one cell of its face, in Zn, O₃ at 0.8 Å, Ti at 1.6 Å, Ti at 2.2 Å", "MgAl₂Se₄ ends, before relaxing and in one cell of its face, in Se, Al at 1.1 Å"], "other_endings": [], "bonding": "shortest distance across 2.83 Å (Se–Zn, the film's atom first); contacts within 1.17 times their covalent radii and 0.7 Å of both atoms' shortest: Se–Zn 1.1 per nm² at 2.83 Å", "structure": {"cell_A": [[10.139, 0.0, 0.0], [-5.069, 8.78, 0.0], [0.0, 0.0, 56.0]], "symbols": "Zn O O O Ti Ti O O O Zn Zn O O O Ti Ti O O O Zn Zn O O O Ti Ti O O O Zn Zn O O O Ti Ti O O O Zn Zn O O O Ti Ti O O O Zn Zn O O O Ti Ti O O O Zn Zn O O O Ti Ti O O O Zn Zn O O O Ti Ti O O O Zn Zn O O O Ti Ti O O O Zn Zn O O O Ti Ti O O O Zn Zn O O O Ti Ti O O O Zn Zn O O O Ti Ti O O O Zn Zn O O O Ti Ti O O O Zn Zn O O O Ti Ti O O O Zn Zn O O O Ti Ti O O O Zn Zn O O O Ti Ti O O O Zn Se Al Se Mg Se Al Se Se Al Se Mg Se Al Se Se Al Se Mg Se Al Se Se Al Se Mg Se Al Se Se Al Se Mg Se Al Se Se Al Se Mg Se Al Se Se Al Se Mg Se Al Se Se Al Se Mg Se Al Se Se Al Se Mg Se Al Se Se Al Se Mg Se Al Se Se Al Se Mg Se Al Se Se Al Se Mg Se Al Se Se Al Se Mg Se Al Se Se Al Se Mg Se Al Se", "substrate_atoms": 160, "positions_from_the_learned_potential_A": [[5.07, 8.78, 7.09], [3.21, 0.05, 7.33], [3.42, 2.76, 7.33], [0.97, 1.58, 7.33], [-0.0, 2.92, 8.15], [2.53, 1.46, 8.64], [-0.72, 4.33, 9.51], [-0.86, 1.6, 9.51], [1.57, 2.84, 9.51], [5.07, 8.78, 10.37], [-0.0, 2.93, 11.09], [3.23, 3.0, 11.93], [0.85, 1.3, 11.93], [3.52, 0.09, 11.93], [2.53, 1.46, 12.74], [-0.0, 0.0, 13.3], [1.83, 2.85, 14.12], [1.68, 0.16, 14.12], [4.09, 1.38, 14.12], [-0.0, 2.93, 14.95], [2.53, 1.46, 15.7], [0.7, 1.54, 16.54], [0.85, 4.23, 16.54], [-1.55, 3.01, 16.54], [-0.0, 0.0, 17.35], [-0.0, 2.93, 17.91], [-0.7, 1.39, 18.73], [1.68, 3.09, 18.73], [-0.98, 4.3, 18.73], [2.54, 1.46, 19.57], [-0.0, 0.01, 20.3], [3.26, 0.07, 21.16], [3.4, 2.78, 21.15], [0.96, 1.57, 21.16], [-0.0, 2.93, 22.05], [2.53, 1.47, 22.49], [-0.7, 4.35, 23.35], [-0.89, 1.61, 23.36], [1.58, 2.82, 23.35], [5.04, 8.75, 23.71], [7.6, 4.39, 7.09], [0.68, 4.44, 7.33], [0.88, 7.15, 7.33], [-1.57, 5.97, 7.33], [-2.54, 7.31, 8.15], [-0.0, 5.85, 8.64], [-3.25, 8.72, 9.51], [-3.4, 5.99, 9.51], [-0.96, 7.23, 9.51], [7.6, 4.39, 10.37], [-2.54, 7.32, 11.09], [0.7, 7.39, 11.93], [-1.68, 5.69, 11.93], [0.98, 4.48, 11.93], [-0.0, 5.85, 12.74], [-2.53, 4.39, 13.3], [-0.7, 7.24, 14.12], [-0.85, 4.55, 14.12], [1.55, 5.77, 14.12], [-2.53, 7.32, 14.95], [-0.0, 5.85, 15.7], [-1.83, 5.93, 16.54], [-1.68, 8.62, 16.54], [-4.09, 7.4, 16.54], [-2.53, 4.39, 17.35], [-2.53, 7.32, 17.91], [-3.23, 5.78, 18.73], [-0.85, 7.48, 18.73], [-3.52, 8.69, 18.73], [-0.0, 5.85, 19.57], [-2.52, 4.39, 20.3], [0.7, 4.44, 21.16], [0.85, 7.18, 21.16], [-1.57, 5.95, 21.15], [-2.54, 7.32, 22.02], [-0.0, 5.85, 22.5], [-3.25, 8.75, 23.31], [-3.44, 6.04, 23.28], [-0.97, 7.19, 23.35], [-2.55, 4.43, 23.72], [-0.0, 8.78, 7.09], [8.28, 0.05, 7.33], [8.49, 2.76, 7.33], [6.04, 1.58, 7.33], [5.07, 2.92, 8.15], [7.6, 1.46, 8.64], [4.35, 4.33, 9.51], [4.21, 1.6, 9.51], [6.64, 2.84, 9.51], [-0.0, 8.78, 10.37], [5.07, 2.93, 11.09], [8.3, 3.0, 11.93], [5.92, 1.3, 11.93], [8.59, 0.09, 11.93], [7.6, 1.46, 12.74], [5.07, 0.0, 13.3], [6.9, 2.85, 14.12], [6.75, 0.16, 14.12], [9.16, 1.38, 14.12], [5.07, 2.93, 14.95], [7.6, 1.46, 15.7], [5.77, 1.54, 16.54], [5.92, 4.23, 16.54], [3.52, 3.01, 16.54], [5.07, 0.0, 17.35], [5.07, 2.93, 17.91], [4.37, 1.39, 18.73], [6.75, 3.09, 18.73], [4.09, 4.3, 18.73], [7.6, 1.46, 19.57], [5.07, 0.0, 20.28], [8.31, 0.06, 21.15], [8.48, 2.78, 21.16], [6.03, 1.54, 21.16], [5.07, 2.94, 22.02], [7.61, 1.47, 22.5], [4.41, 4.35, 23.28], [4.17, 1.64, 23.35], [6.66, 2.83, 23.32], [5.07, 0.0, 23.53], [2.53, 4.39, 7.09], [5.75, 4.44, 7.33], [5.95, 7.15, 7.33], [3.5, 5.97, 7.33], [2.53, 7.31, 8.15], [5.07, 5.85, 8.64], [1.82, 8.72, 9.51], [1.67, 5.99, 9.51], [4.11, 7.23, 9.51], [2.53, 4.39, 10.37], [2.53, 7.32, 11.09], [5.77, 7.39, 11.93], [3.39, 5.69, 11.93], [6.05, 4.48, 11.93], [5.07, 5.85, 12.74], [2.53, 4.39, 13.3], [4.37, 7.24, 14.12], [4.22, 4.55, 14.12], [6.62, 5.77, 14.12], [2.53, 7.32, 14.95], [5.07, 5.85, 15.7], [3.23, 5.93, 16.54], [3.39, 8.62, 16.54], [0.98, 7.4, 16.54], [2.53, 4.39, 17.35], [2.53, 7.32, 17.91], [1.83, 5.78, 18.73], [4.22, 7.48, 18.73], [1.55, 8.69, 18.73], [5.07, 5.85, 19.53], [2.52, 4.38, 20.3], [5.78, 4.44, 21.11], [5.94, 7.18, 21.11], [3.48, 5.95, 21.11], [2.54, 7.31, 22.02], [5.07, 5.85, 22.43], [1.86, 8.73, 23.35], [1.66, 5.98, 23.31], [4.09, 7.18, 23.28], [2.57, 4.38, 23.72], [5.77, 3.73, 48.91], [7.94, 3.32, 47.83], [7.93, 3.32, 45.55], [5.75, 3.73, 44.11], [6.48, 1.64, 42.66], [-2.94, 5.41, 40.38], [5.75, 3.74, 39.31], [6.48, 1.65, 35.93], [5.75, 3.74, 34.86], [5.75, 3.73, 32.58], [-2.94, 5.41, 31.13], [7.92, 3.31, 29.7], [7.95, 3.24, 27.42], [-2.9, 5.34, 26.35], [2.15, 2.48, 48.91], [4.32, 2.06, 47.83], [4.3, 2.06, 45.55], [2.13, 2.48, 44.11], [2.85, 0.39, 42.66], [3.58, 4.15, 40.38], [2.13, 2.48, 39.31], [2.86, 0.39, 35.93], [2.13, 2.48, 34.86], [2.13, 2.48, 32.58], [3.58, 4.15, 31.13], [4.3, 2.07, 29.67], [4.3, 2.02, 27.39], [3.52, 4.14, 26.36], [-0.02, 8.75, 48.91], [2.15, 8.33, 47.83], [2.13, 8.33, 45.55], [-0.04, 8.75, 44.11], [0.68, 6.66, 42.66], [6.48, 1.64, 40.38], [-0.04, 8.75, 39.31], [0.68, 6.66, 35.93], [-0.04, 8.75, 34.86], [-0.04, 8.75, 32.58], [6.48, 1.64, 31.13], [2.14, 8.33, 29.67], [2.11, 8.34, 27.39], [6.47, 1.63, 26.33], [8.67, 1.23, 48.91], [0.7, 0.81, 47.83], [0.68, 0.81, 45.55], [8.65, 1.23, 44.11], [4.3, 7.92, 42.66], [-0.04, 2.9, 40.38], [8.65, 1.23, 39.31], [4.3, 7.92, 35.93], [8.65, 1.23, 34.86], [8.65, 1.22, 32.58], [-0.04, 2.9, 31.13], [0.69, 0.81, 29.7], [0.72, 0.84, 27.42], [-0.03, 2.89, 26.32], [-3.64, 7.5, 48.91], [-1.47, 7.08, 47.83], [-1.49, 7.08, 45.55], [-3.66, 7.5, 44.11], [-2.94, 5.41, 42.66], [2.86, 0.39, 40.38], [-3.66, 7.5, 39.31], [-2.94, 5.41, 35.93], [-3.66, 7.5, 34.86], [-3.66, 7.5, 32.58], [2.85, 0.39, 31.13], [-1.5, 7.07, 29.67], [-1.46, 7.08, 27.39], [2.87, 0.37, 26.33], [-0.75, 4.99, 48.91], [1.43, 4.57, 47.83], [1.41, 4.57, 45.55], [-0.77, 4.99, 44.11], [-0.04, 2.9, 42.66], [0.68, 6.66, 40.38], [-0.77, 4.99, 39.31], [-0.04, 2.9, 35.93], [-0.76, 4.99, 34.86], [-0.77, 4.99, 32.58], [0.68, 6.66, 31.13], [1.4, 4.57, 29.7], [1.35, 4.57, 27.42], [0.69, 6.66, 26.33], [2.87, 6.24, 48.91], [5.05, 5.82, 47.83], [5.03, 5.82, 45.55], [2.85, 6.24, 44.11], [3.58, 4.15, 42.66], [4.3, 7.92, 40.38], [2.86, 6.24, 39.31], [3.58, 4.15, 35.93], [2.86, 6.24, 34.86], [2.85, 6.24, 32.58], [4.3, 7.92, 31.13], [5.03, 5.82, 29.64], [5.03, 5.82, 27.35], [4.34, 7.96, 26.35]], "relaxed_positions_A": [[5.07, 8.78, 7.09], [3.21, 0.05, 7.33], [3.42, 2.76, 7.33], [0.97, 1.58, 7.33], [-0.0, 2.92, 8.15], [2.53, 1.46, 8.64], [-0.72, 4.33, 9.51], [-0.86, 1.6, 9.51], [1.57, 2.84, 9.51], [5.07, 8.78, 10.37], [-0.0, 2.93, 11.09], [3.23, 3.0, 11.93], [0.85, 1.3, 11.93], [3.52, 0.09, 11.93], [2.53, 1.46, 12.74], [0.0, 0.0, 13.3], [1.83, 2.85, 14.12], [1.68, 0.16, 14.12], [4.09, 1.38, 14.12], [0.0, 2.93, 14.95], [2.53, 1.46, 15.7], [0.7, 1.54, 16.54], [0.85, 4.23, 16.54], [-1.55, 3.01, 16.54], [0.0, 0.0, 17.35], [0.0, 2.93, 17.91], [-0.7, 1.39, 18.73], [1.68, 3.09, 18.73], [-0.98, 4.3, 18.73], [2.54, 1.46, 19.57], [-0.0, 0.01, 20.29], [3.25, 0.07, 21.16], [3.4, 2.78, 21.15], [0.96, 1.57, 21.16], [-0.0, 2.93, 22.05], [2.53, 1.47, 22.5], [-0.7, 4.35, 23.35], [-0.89, 1.61, 23.35], [1.58, 2.82, 23.35], [5.04, 8.75, 23.69], [7.6, 4.39, 7.09], [0.68, 4.44, 7.33], [0.88, 7.15, 7.33], [-1.57, 5.97, 7.33], [-2.54, 7.31, 8.15], [-0.0, 5.85, 8.64], [-3.25, 8.72, 9.51], [-3.4, 5.99, 9.51], [-0.96, 7.23, 9.51], [7.6, 4.39, 10.37], [-2.54, 7.32, 11.09], [0.7, 7.39, 11.93], [-1.68, 5.69, 11.93], [0.98, 4.48, 11.93], [0.0, 5.85, 12.74], [-2.53, 4.39, 13.3], [-0.7, 7.24, 14.12], [-0.85, 4.55, 14.12], [1.55, 5.77, 14.12], [-2.53, 7.32, 14.95], [0.0, 5.85, 15.7], [-1.83, 5.93, 16.54], [-1.68, 8.62, 16.54], [-4.09, 7.4, 16.54], [-2.53, 4.39, 17.35], [-2.53, 7.32, 17.91], [-3.23, 5.78, 18.73], [-0.85, 7.48, 18.73], [-3.52, 8.69, 18.73], [-0.0, 5.85, 19.57], [-2.52, 4.39, 20.29], [0.7, 4.44, 21.16], [0.85, 7.18, 21.16], [-1.57, 5.94, 21.15], [-2.54, 7.32, 22.02], [-0.0, 5.85, 22.5], [-3.26, 8.74, 23.31], [-3.44, 6.04, 23.28], [-0.97, 7.2, 23.34], [-2.55, 4.43, 23.71], [-0.0, 8.78, 7.09], [8.28, 0.05, 7.33], [8.49, 2.76, 7.33], [6.04, 1.58, 7.33], [5.07, 2.92, 8.15], [7.6, 1.46, 8.64], [4.35, 4.33, 9.51], [4.21, 1.6, 9.51], [6.64, 2.84, 9.51], [-0.0, 8.78, 10.37], [5.07, 2.93, 11.09], [8.3, 3.0, 11.93], [5.92, 1.3, 11.93], [8.59, 0.09, 11.93], [7.6, 1.46, 12.74], [5.07, 0.0, 13.3], [6.9, 2.85, 14.12], [6.75, 0.16, 14.12], [9.16, 1.38, 14.12], [5.07, 2.93, 14.95], [7.6, 1.46, 15.7], [5.77, 1.54, 16.54], [5.92, 4.23, 16.54], [3.52, 3.01, 16.54], [5.07, 0.0, 17.35], [5.07, 2.93, 17.91], [4.37, 1.39, 18.73], [6.75, 3.09, 18.73], [4.09, 4.3, 18.73], [7.6, 1.46, 19.57], [5.07, 0.0, 20.28], [8.31, 0.06, 21.15], [8.48, 2.77, 21.16], [6.03, 1.54, 21.17], [5.07, 2.93, 22.02], [7.61, 1.47, 22.5], [4.41, 4.35, 23.29], [4.18, 1.64, 23.35], [6.66, 2.84, 23.32], [5.07, 0.0, 23.55], [2.53, 4.39, 7.09], [5.75, 4.44, 7.33], [5.95, 7.15, 7.33], [3.5, 5.97, 7.33], [2.53, 7.31, 8.15], [5.07, 5.85, 8.64], [1.82, 8.72, 9.51], [1.67, 5.99, 9.51], [4.11, 7.23, 9.51], [2.53, 4.39, 10.37], [2.53, 7.32, 11.09], [5.77, 7.39, 11.93], [3.39, 5.69, 11.93], [6.05, 4.48, 11.93], [5.07, 5.85, 12.74], [2.53, 4.39, 13.3], [4.37, 7.24, 14.12], [4.22, 4.55, 14.12], [6.62, 5.77, 14.12], [2.53, 7.32, 14.95], [5.07, 5.85, 15.7], [3.23, 5.93, 16.54], [3.39, 8.62, 16.54], [0.98, 7.4, 16.54], [2.53, 4.39, 17.35], [2.53, 7.32, 17.91], [1.83, 5.78, 18.73], [4.22, 7.48, 18.73], [1.55, 8.69, 18.73], [5.07, 5.85, 19.53], [2.52, 4.38, 20.29], [5.78, 4.44, 21.12], [5.94, 7.18, 21.11], [3.49, 5.94, 21.11], [2.54, 7.31, 22.02], [5.07, 5.85, 22.43], [1.86, 8.73, 23.34], [1.66, 5.98, 23.31], [4.09, 7.18, 23.28], [2.58, 4.38, 23.71], [5.77, 3.73, 48.93], [7.95, 3.31, 47.86], [7.93, 3.31, 45.58], [5.75, 3.73, 44.14], [6.48, 1.64, 42.69], [-2.94, 5.4, 40.4], [5.75, 3.73, 39.33], [6.48, 1.64, 35.96], [5.76, 3.73, 34.89], [5.75, 3.73, 32.6], [-2.94, 5.4, 31.15], [7.93, 3.3, 29.72], [7.95, 3.25, 27.45], [-2.9, 5.35, 26.37], [2.15, 2.47, 48.93], [4.33, 2.06, 47.86], [4.31, 2.06, 45.58], [2.13, 2.48, 44.14], [2.86, 0.38, 42.69], [3.58, 4.15, 40.4], [2.13, 2.48, 39.33], [2.86, 0.39, 35.96], [2.13, 2.48, 34.89], [2.13, 2.47, 32.6], [3.58, 4.15, 31.15], [4.3, 2.07, 29.69], [4.31, 2.03, 27.41], [3.52, 4.15, 26.37], [-0.02, 8.75, 48.93], [2.15, 8.33, 47.86], [2.13, 8.33, 45.58], [-0.04, 8.75, 44.14], [0.68, 6.66, 42.69], [6.48, 1.64, 40.4], [-0.04, 8.75, 39.33], [0.69, 6.66, 35.96], [-0.04, 8.75, 34.89], [-0.04, 8.75, 32.6], [6.48, 1.64, 31.15], [2.14, 8.33, 29.7], [2.11, 8.34, 27.41], [6.47, 1.63, 26.33], [8.67, 1.22, 48.93], [0.7, 0.8, 47.86], [0.69, 0.8, 45.58], [8.65, 1.22, 44.14], [4.31, 7.91, 42.69], [-0.04, 2.89, 40.4], [8.65, 1.22, 39.33], [4.31, 7.91, 35.96], [8.65, 1.22, 34.89], [8.65, 1.22, 32.6], [-0.04, 2.89, 31.15], [0.69, 0.81, 29.72], [0.72, 0.84, 27.45], [-0.04, 2.89, 26.34], [-3.64, 7.49, 48.93], [-1.47, 7.07, 47.86], [-1.49, 7.07, 45.58], [-3.66, 7.49, 44.14], [-2.94, 5.4, 42.69], [2.86, 0.39, 40.4], [-3.66, 7.49, 39.33], [-2.94, 5.4, 35.96], [-3.66, 7.49, 34.89], [-3.66, 7.49, 32.6], [2.86, 0.38, 31.15], [-1.49, 7.07, 29.7], [-1.46, 7.08, 27.41], [2.87, 0.37, 26.34], [-0.74, 4.98, 48.93], [1.43, 4.56, 47.86], [1.41, 4.57, 45.58], [-0.76, 4.98, 44.14], [-0.04, 2.89, 42.69], [0.69, 6.66, 40.4], [-0.76, 4.98, 39.33], [-0.04, 2.9, 35.96], [-0.76, 4.99, 34.89], [-0.76, 4.98, 32.6], [0.68, 6.66, 31.15], [1.4, 4.57, 29.72], [1.35, 4.57, 27.45], [0.69, 6.66, 26.34], [2.88, 6.24, 48.93], [5.05, 5.82, 47.86], [5.03, 5.82, 45.58], [2.86, 6.24, 44.14], [3.58, 4.15, 42.69], [4.31, 7.91, 40.4], [2.86, 6.24, 39.33], [3.58, 4.15, 35.96], [2.86, 6.24, 34.89], [2.86, 6.24, 32.6], [4.31, 7.91, 31.15], [5.03, 5.82, 29.66], [5.03, 5.82, 27.37], [4.34, 7.96, 26.37]], "largest_force_eV_per_A": 0.023}, "run_times": ["structure search with the learned potential PET-MAD and D3 (258 atoms): 604 s on 16 vCPUs (AMD EPYC).", "r²SCAN+rVV10 potentials and edges of a bulk crystal in our DFT code, 2 runs (7 to 10 atoms): 10 s each on 16 vCPUs (AMD EPYC).", "HSE06 band edges of a bulk crystal in our DFT code, 2 runs (7 to 10 atoms): 10 s each on 16 vCPUs (AMD EPYC).", "r²SCAN+rVV10 relaxation of a slab in our DFT code, 3 runs (98 to 258 atoms): 101 to 410 s each on 16 vCPUs (Intel Xeon).", "r²SCAN+rVV10 single point of a slab in our DFT code (258 atoms): 572 s on 60 vCPUs (Intel Xeon).", "r²SCAN+rVV10 single point of a slab in our DFT code, 2 runs (98 to 160 atoms): 170 to 253 s each on 16 vCPUs (Intel Xeon)."]}